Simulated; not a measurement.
{"material": "Fd-3m ZnRh₂O₄(110) on F-43m CdSe(110)", "family": "junctions of semiconductors and insulators", "design": {"substrate": "CdSe F-43m", "film": "ZnRh2O4", "fit": 1}, "method": "One abrupt interface between two stoichiometric slabs in vacuum, at 0 K, with the film strained to the substrate. Indices are on the axes of each space group's standard setting. Each crystal was relaxed beforehand in r²SCAN+rVV10 in VASP. The learned potential PET-MAD ranked its faces and endings, and with D3 chose the arrangement, and but for magnetic metals and some other magnets set the film's thinning and inner displacements and each slab's far face, which DFT holds as they are. r²SCAN+rVV10 in our DFT code (PAW, 480 eV, dipole correction) relaxed up to 6 Å on each side of the interface, and the same atoms of each slab alone, for up to three pairs of endings. The values are those of the pair with the highest work of separation less the cost of its two cuts, which is the potential's less what the bare slabs gain in DFT. Band edges are those of the unstrained bulk crystals in HSE06, plus any spin–orbit shift from r²SCAN in VASP, lined up by the atoms' potentials in each slab's middle, and followed to the interface along any field there.", "check_against_measurements": {"summary": "The valence offsets were compared with published measurements on 103 pairs, whatever face was measured, and the conduction offsets on 40, many of them derived from measured gaps. They were 0.91 and 0.93 eV off (root mean square). Half of the valence offsets were within 0.38 eV, but 19 missed by over 1 eV, and the worst by 3.9 eV. Sorted afterwards, those with a face that is said to be made neutral by a partly filled plane, or with a warning of a field, did no better than predicting no change, and those with a gap of over 6 eV were about 1.2 eV off. The work and the dipole are unchecked. About a fifth of the library was added after this comparison: most of its magnets, ordered alloys and semimetals, every crystal of over 24 atoms, and those with Pr, Nd or a noble gas.", "properties": {"valence offset": {"bar": "missed, with a mean error in a change of 0.92 eV, against a bar of 0.35 and 1.76 for predicting no change", "least_change_taken_as_resolved": "0.95 eV"}, "conduction offset": {"bar": "missed, with a mean error in a change of 0.70 eV, against a bar of 0.35 and 1.42 for predicting no change", "least_change_taken_as_resolved": "0.95 eV"}}}, "known_limit": "Our DFT code often warns that a k-mesh, which is shifted off Γ, lacks the crystal's symmetry. For 107 bulk crystals with that warning, the HSE06 gaps were within 0.1 eV of VASP's. Its effect on the slabs is untested.", "warnings": ["Nothing tests how far the two crystals would react in time, or whether this interface could be grown. Other faces, endings or oxygen contents can give very different values."], "caution": "Some of these results are doubtful; see the notes after them.", "substrate": {"formula": "CdSe", "space_group": "F-43m", "lattice_lengths_A": [6.111, 6.111, 6.111], "face": "(110)", "cells_in_the_ending": 1, "outer_planes_before_relaxing": "CdSe, CdSe at 2.2 Å", "on_the_relaxed_bare_face": "each element's outermost atom lies at a depth of 0.0 Å for Se and 0.7 Å for Cd", "hse06_gap_eV": 1.39, "r2scan_rvv10_gap_without_spin_orbit_coupling_eV": 1.01, "spin_orbit_coupling_included": true, "bare_ionisation_energy_eV": 6.18, "bare_electron_affinity_eV": 4.79}, "film": {"formula": "ZnRh2O4", "space_group": "Fd-3m", "lattice_lengths_A": [8.506, 8.506, 8.506], "face": "(110)", "cells_in_the_ending": 1, "outer_planes_before_relaxing": "ZnRhO₂, Rh₂O₄ at 1.5 Å (the cut goes through a plane of Zn₂Rh₂O₄, and leaves it partly filled, with ZnRhO₂)", "on_the_relaxed_bare_face": "each element's outermost atom lies at a depth of 0.0 Å for O, 0.2 Å for Rh and 0.5 Å for Zn", "note": "The lattice lengths are the unstrained crystal's, and the bare levels the strained film's.", "hse06_gap_eV": 2.93, "r2scan_rvv10_gap_without_spin_orbit_coupling_eV": 1.38, "spin_orbit_coupling_included": true, "bare_ionisation_energy_eV": 6.07, "bare_electron_affinity_eV": 3.14}, "fit": "1 cell of ZnRh₂O₄(110) on 2 of CdSe(110), with [1-10] along [001], in 52.8 Å² and 156 atoms; the film is strained by +1.6% and +1.6% in the plane and −1.4% along its normal", "values": {"valence_offset_eV": 0.05, "conduction_offset_eV": 1.59, "work_of_separation_J_per_m2": 1.87, "shortest_distance_across_A": 2.15, "interface_dipole_eV": -0.06, "alignment": "between types I and II, as the two valence edges are nearly level"}, "standard_errors": {"work_of_separation_J_per_m2": 0.06, "valence_offset_eV": 0.16, "conduction_offset_eV": 0.16, "interface_dipole_eV": 0.27, "shortest_distance_across_A": 0.04}, "definitions": {"valence_offset_eV": "The film's valence edge less the substrate's.", "conduction_offset_eV": "The film's conduction edge less the substrate's.", "work_of_separation_J_per_m2": "The energy to part the interface into two relaxed slabs, with the film still strained.", "shortest_distance_across_A": "The shortest distance between an atom of the substrate and one of the film.", "interface_dipole_eV": "How far joining raises the film's levels against the substrate's, from where a common vacuum level puts them.", "standard_errors": "Rough allowances for tied endings, a field in a slab, charge in r²SCAN's bands or a semimetal's gap on the k-mesh. They aren't statistical, and leave out the method's own error."}, "search": ["the learned potential PET-MAD, with D3's dispersion, relaxed 32 placings of 3 pairs of endings, and has a work of separation of 1.78 J/m² for this one", "CdSe ends, before relaxing and in one cell of its face, in CdSe, CdSe at 2.2 Å", "ZnRh₂O₄ ends, before relaxing and in one cell of its face, in ZnRhO₂, Rh₂O₄ at 1.5 Å (the cut goes through a plane of Zn₂Rh₂O₄, and leaves it partly filled, with ZnRhO₂)"], "other_endings": ["in the same DFT with ZnRh₂O₄ ending in RhO₂, Zn₂Rh₂O₄ at 1.6 Å (the cut goes through a plane of Rh₂O₄, and leaves it partly filled, with RhO₂), which ranks 0.08 J/m² behind: valence offset −0.26 eV, conduction offset +1.28 eV, dipole +0.49 eV and work of separation 1.74 J/m², with a bare ionisation energy of 6.93 eV for ZnRh₂O₄ and O–Cd nearest across (its joined cell's furthest atom, of Cd, moved 0.93 Å; less sure, for states deep in a bare slab's gap)", "in the same DFT with ZnRh₂O₄ ending in RhO₂, Zn₂Rh₂O₄ at 1.5 Å, Rh₂O₄ at 3.0 Å (the cut goes through a plane of Rh₂O₄, and leaves it partly filled, with RhO₂), which ranks 0.57 J/m² behind: valence offset −0.11 eV, conduction offset +1.44 eV, dipole −0.04 eV and work of separation 1.21 J/m², with a bare ionisation energy of 6.25 eV for ZnRh₂O₄ and O–Cd nearest across (its joined cell's furthest atom, of Cd, moved 1.20 Å; less sure, for next to no gap in the joined cell and states deep in a bare slab's gap)", "another pair of endings ties with the first, in this ranking or in the potential's alone, so its values could have come first"], "bonding": "shortest distance across 2.15 Å (O–Cd, the film's atom first); contacts within 1.17 times their covalent radii and 0.7 Å of both atoms' shortest: O–Cd 7.6 per nm² at 2.15–2.35 Å, Zn–Se 1.9 per nm² at 2.32 Å, Rh–Se 5.7 per nm² at 2.46–2.68 Å", "structure": {"cell_A": [[0.0, 6.111, 0.0], [-8.642, 0.0, 0.0], [0.0, 0.0, 60.48]], "symbols": "Cd Se Cd Se Cd Se Cd Se Cd Se Cd Se Cd Se Cd Se Cd Se Cd Se Cd Se Cd Se Cd Se Cd Se Cd Se Cd Se Cd Se Cd Se Cd Se Cd Se Cd Se Cd Se Zn Rh O O O O Rh Rh O O Zn Zn Rh Rh O O O O O O Rh Rh O O Zn Zn Rh Rh O O O O O O Rh Rh O O Zn Zn Rh Rh O O O O O O Rh Rh O O Zn Zn Rh Rh O O O O O O Rh Rh O O Zn Zn Rh Rh O O O O O O Rh Rh O O Zn Zn Rh Rh O O O O O O Rh Rh O O Zn Zn Rh Rh O O O O O O Rh Rh O O Zn Rh O O", "substrate_atoms": 44, "positions_from_the_learned_potential_A": [[-4.32, 0.48, 7.94], [-2.15, 1.69, 7.21], [-2.16, 3.07, 9.44], [-4.32, 4.6, 9.61], [-4.32, 0.04, 11.76], [-2.16, 1.57, 11.67], [-2.16, 3.06, 13.87], [-4.32, 4.58, 13.87], [-4.32, 0.0, 16.03], [-2.16, 1.53, 16.03], [-2.16, 3.06, 18.19], [-4.32, 4.58, 18.19], [-4.32, 0.0, 20.35], [-2.16, 1.53, 20.35], [-2.16, 3.06, 22.51], [-4.32, 4.58, 22.51], [-4.28, 6.1, 24.67], [-2.16, 1.53, 24.67], [-2.21, 3.12, 26.78], [-4.32, 4.66, 26.94], [-4.28, 1.15, 29.34], [-1.84, 0.99, 28.57], [-8.64, 0.48, 7.94], [-6.48, 1.69, 7.21], [-6.48, 3.07, 9.44], [-8.64, 4.6, 9.61], [-8.64, 0.04, 11.76], [-6.48, 1.57, 11.67], [-6.48, 3.06, 13.87], [0.0, 4.58, 13.87], [0.0, 0.0, 16.03], [-6.48, 1.53, 16.03], [-6.48, 3.06, 18.19], [0.0, 4.58, 18.19], [0.0, 0.0, 20.35], [-6.48, 1.53, 20.35], [-6.48, 3.06, 22.51], [0.0, 4.58, 22.51], [-8.63, 0.03, 24.64], [-6.44, 1.49, 24.63], [-6.43, 3.1, 26.71], [-8.63, 4.5, 26.7], [-8.01, 5.44, 29.06], [-6.69, 1.56, 28.82], [-7.64, 0.56, 52.71], [-4.25, 1.28, 53.1], [-2.4, 0.89, 53.19], [-6.29, 1.58, 53.27], [-4.25, 5.9, 51.83], [-4.36, 2.78, 51.85], [-6.36, 2.85, 51.7], [-2.24, 5.84, 51.71], [-0.17, 5.83, 51.61], [-8.41, 2.79, 51.56], [-3.19, 2.78, 50.28], [-5.35, 5.87, 50.23], [-8.6, 4.3, 50.22], [-8.62, 1.28, 50.21], [-6.56, 1.45, 50.26], [-2.01, 1.09, 50.23], [-6.53, 4.26, 50.2], [-2.01, 4.38, 50.2], [-8.49, 2.81, 48.86], [-0.08, 5.83, 48.83], [-2.13, 5.82, 48.74], [-6.44, 2.81, 48.74], [-4.38, 2.79, 48.64], [-4.19, 5.84, 48.63], [-7.51, 5.85, 47.26], [-1.06, 2.78, 47.26], [-4.28, 1.26, 47.26], [-4.28, 4.31, 47.26], [-2.23, 4.43, 47.26], [-6.34, 4.2, 47.26], [-2.23, 1.14, 47.26], [-6.34, 1.38, 47.26], [-4.18, 5.85, 45.89], [-4.39, 2.79, 45.89], [-6.45, 2.79, 45.78], [-2.12, 5.84, 45.78], [-0.07, 5.84, 45.67], [-8.5, 2.79, 45.67], [-3.18, 2.79, 44.3], [-5.38, 5.84, 44.3], [-8.61, 4.32, 44.3], [-8.61, 1.26, 44.3], [-6.55, 1.37, 44.3], [-2.02, 1.15, 44.3], [-6.55, 4.2, 44.3], [-2.02, 4.43, 44.3], [-8.5, 2.79, 42.92], [-0.07, 5.84, 42.92], [-2.13, 5.84, 42.81], [-6.44, 2.79, 42.82], [-4.39, 2.79, 42.7], [-4.18, 5.84, 42.7], [-7.51, 5.85, 41.33], [-1.06, 2.78, 41.33], [-4.28, 1.26, 41.33], [-4.28, 4.31, 41.33], [-2.23, 4.43, 41.33], [-6.34, 4.2, 41.33], [-2.23, 1.14, 41.33], [-6.34, 1.38, 41.33], [-4.18, 5.85, 39.96], [-4.39, 2.79, 39.96], [-6.45, 2.79, 39.85], [-2.12, 5.84, 39.85], [-0.07, 5.84, 39.74], [-8.5, 2.79, 39.74], [-3.18, 2.79, 38.37], [-5.38, 5.84, 38.36], [-8.61, 4.32, 38.37], [-8.61, 1.26, 38.36], [-6.55, 1.37, 38.37], [-2.02, 1.15, 38.36], [-6.55, 4.2, 38.37], [-2.02, 4.43, 38.36], [-8.5, 2.79, 36.99], [-0.07, 5.84, 36.99], [-2.13, 5.84, 36.88], [-6.44, 2.79, 36.88], [-4.39, 2.79, 36.77], [-4.18, 5.84, 36.77], [-7.51, 5.85, 35.4], [-1.06, 2.78, 35.4], [-4.28, 1.26, 35.4], [-4.28, 4.31, 35.4], [-2.23, 4.43, 35.4], [-6.34, 4.2, 35.4], [-2.23, 1.14, 35.4], [-6.34, 1.38, 35.4], [-4.19, 5.85, 34.03], [-4.39, 2.79, 34.04], [-6.44, 2.77, 33.92], [-2.14, 5.87, 33.91], [-0.08, 5.87, 33.83], [-8.49, 2.77, 33.84], [-3.22, 2.83, 32.45], [-5.41, 5.81, 32.41], [-8.61, 4.33, 32.49], [-8.6, 1.26, 32.45], [-6.55, 1.35, 32.44], [-2.03, 1.18, 32.42], [-6.56, 4.2, 32.5], [-2.02, 4.47, 32.45], [-8.47, 2.83, 31.14], [-0.11, 5.82, 31.12], [-2.12, 5.8, 30.91], [-6.45, 2.83, 30.91], [-4.41, 2.9, 30.9], [-4.15, 5.65, 30.9], [-1.23, 2.78, 29.89], [-4.29, 4.28, 29.43], [-2.22, 4.32, 29.58], [-6.27, 4.31, 29.63]], "relaxed_positions_A": [[-4.32, 0.48, 7.94], [-2.15, 1.69, 7.21], [-2.16, 3.07, 9.44], [-4.32, 4.6, 9.61], [-4.32, 0.04, 11.76], [-2.16, 1.57, 11.67], [-2.16, 3.06, 13.87], [-4.32, 4.58, 13.87], [-4.32, 0.0, 16.03], [-2.16, 1.53, 16.03], [-2.16, 3.06, 18.19], [-4.32, 4.58, 18.19], [-4.32, 0.0, 20.35], [-2.16, 1.53, 20.35], [-2.16, 3.06, 22.51], [-4.32, 4.58, 22.51], [-4.28, 6.11, 24.66], [-2.16, 1.56, 24.68], [-2.22, 3.13, 26.84], [-4.33, 4.7, 26.96], [-4.27, 1.14, 29.32], [-1.82, 0.96, 28.57], [-8.64, 0.48, 7.94], [-6.48, 1.69, 7.21], [-6.48, 3.07, 9.44], [-8.64, 4.6, 9.61], [-8.64, 0.04, 11.76], [-6.48, 1.57, 11.67], [-6.48, 3.06, 13.87], [0.0, 4.58, 13.87], [0.0, 0.0, 16.03], [-6.48, 1.53, 16.03], [-6.48, 3.06, 18.19], [0.0, 4.58, 18.19], [0.0, 0.0, 20.35], [-6.48, 1.53, 20.35], [-6.48, 3.06, 22.51], [0.0, 4.58, 22.51], [-8.64, 0.05, 24.65], [-6.44, 1.5, 24.63], [-6.42, 3.12, 26.72], [-8.63, 4.49, 26.68], [-8.02, 5.44, 29.05], [-6.69, 1.55, 28.81], [-7.64, 0.56, 52.7], [-4.25, 1.28, 53.09], [-2.41, 0.89, 53.18], [-6.29, 1.58, 53.26], [-4.25, 5.9, 51.82], [-4.36, 2.78, 51.85], [-6.36, 2.85, 51.69], [-2.24, 5.84, 51.7], [-0.17, 5.83, 51.6], [-8.41, 2.79, 51.56], [-3.2, 2.78, 50.27], [-5.35, 5.87, 50.22], [-8.6, 4.3, 50.22], [-8.62, 1.28, 50.2], [-6.56, 1.45, 50.26], [-2.01, 1.08, 50.23], [-6.54, 4.25, 50.19], [-2.02, 4.37, 50.2], [-8.49, 2.81, 48.86], [-0.09, 5.83, 48.83], [-2.13, 5.82, 48.74], [-6.44, 2.81, 48.73], [-4.39, 2.78, 48.63], [-4.19, 5.84, 48.62], [-7.51, 5.84, 47.26], [-1.07, 2.78, 47.26], [-4.29, 1.26, 47.26], [-4.29, 4.31, 47.26], [-2.23, 4.43, 47.26], [-6.35, 4.2, 47.26], [-2.24, 1.14, 47.26], [-6.34, 1.38, 47.26], [-4.18, 5.84, 45.89], [-4.39, 2.78, 45.88], [-6.45, 2.79, 45.78], [-2.13, 5.84, 45.78], [-0.07, 5.84, 45.66], [-8.51, 2.78, 45.67], [-3.19, 2.79, 44.29], [-5.39, 5.84, 44.29], [-8.61, 4.31, 44.29], [-8.61, 1.26, 44.29], [-6.55, 1.37, 44.29], [-2.03, 1.15, 44.29], [-6.56, 4.2, 44.29], [-2.02, 4.43, 44.29], [-8.51, 2.79, 42.92], [-0.07, 5.84, 42.92], [-2.13, 5.84, 42.81], [-6.45, 2.79, 42.81], [-4.39, 2.78, 42.7], [-4.19, 5.84, 42.7], [-7.51, 5.84, 41.33], [-1.07, 2.78, 41.33], [-4.29, 1.26, 41.33], [-4.29, 4.31, 41.32], [-2.23, 4.43, 41.33], [-6.35, 4.2, 41.33], [-2.24, 1.14, 41.33], [-6.34, 1.38, 41.33], [-4.18, 5.84, 39.95], [-4.39, 2.78, 39.95], [-6.45, 2.79, 39.84], [-2.13, 5.84, 39.84], [-0.07, 5.84, 39.73], [-8.51, 2.78, 39.73], [-3.19, 2.79, 38.36], [-5.39, 5.84, 38.36], [-8.61, 4.31, 38.36], [-8.61, 1.26, 38.36], [-6.55, 1.37, 38.36], [-2.03, 1.15, 38.36], [-6.56, 4.2, 38.36], [-2.02, 4.43, 38.36], [-8.51, 2.79, 36.99], [-0.07, 5.84, 36.99], [-2.13, 5.84, 36.88], [-6.45, 2.79, 36.88], [-4.39, 2.78, 36.77], [-4.19, 5.84, 36.77], [-7.51, 5.84, 35.39], [-1.07, 2.78, 35.39], [-4.29, 1.26, 35.4], [-4.29, 4.31, 35.39], [-2.23, 4.43, 35.4], [-6.35, 4.2, 35.39], [-2.24, 1.14, 35.4], [-6.34, 1.38, 35.39], [-4.19, 5.85, 34.03], [-4.39, 2.78, 34.04], [-6.44, 2.77, 33.92], [-2.14, 5.86, 33.91], [-0.09, 5.87, 33.82], [-8.49, 2.77, 33.82], [-3.21, 2.82, 32.46], [-5.42, 5.8, 32.43], [-8.6, 4.33, 32.48], [-8.6, 1.26, 32.44], [-6.55, 1.35, 32.43], [-2.04, 1.18, 32.41], [-6.56, 4.19, 32.48], [-2.03, 4.46, 32.44], [-8.46, 2.83, 31.13], [-0.12, 5.81, 31.11], [-2.14, 5.79, 30.9], [-6.44, 2.83, 30.9], [-4.4, 2.88, 30.89], [-4.16, 5.64, 30.89], [-1.21, 2.77, 29.89], [-4.3, 4.27, 29.43], [-2.24, 4.29, 29.59], [-6.27, 4.34, 29.66]], "largest_force_eV_per_A": 0.053}, "notes_on_the_results": {"warnings": ["The slab of ZnRh₂O₄ carries a field, by which its levels are put 0.17 eV higher at the interface than in its middle. The values are less sure for that.", "Alone, the slab of ZnRh₂O₄ has states deep in its gap, as a face that isn't fully reconstructed does. Its bare levels, the dipole and the work may therefore be far from a real surface's, and so may the line-up where the crystals hardly bond."]}, "run_times": ["structure search with the learned potential PET-MAD and D3 (156 atoms): 397 s on 16 vCPUs (AMD EPYC).", "r²SCAN+rVV10 potentials and edges of a bulk crystal in our DFT code, 2 runs (2 to 14 atoms): 6 to 10 s each on 16 vCPUs (AMD EPYC, Intel Xeon).", "HSE06 band edges of a bulk crystal in our DFT code, 2 runs (2 to 14 atoms): 11 to 31 s each on 16 vCPUs (Intel Xeon).", "r²SCAN+rVV10 relaxation of a slab in our DFT code, 7 runs (44 to 156 atoms): 47 to 1,854 s each on 16 vCPUs (Intel Xeon).", "r²SCAN+rVV10 single point of a slab in our DFT code, 7 runs (44 to 156 atoms): 48 to 727 s each on 16 vCPUs (AMD EPYC, Intel Xeon)."]}